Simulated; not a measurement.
{"series": "The ideal strength of B2 NiAl in tension along [1 1 1], by pressure", "what_changes": "the hydrostatic pressure", "about": "These values are gathered from the members' own records, and the series may have further members that aren't given here. A pair of members is compared in the methods that have both. The methods disagree on it if two put it in opposite orders, each by more than any stated margin, and it's otherwise too close to tell if one is within that margin. Signs are counted likewise. A percentage is null where the mean size is within the margin. Agreement between methods doesn't show that they're right.", "quantities": [{"quantity": "the peak stress, in GPa", "methods_and_checks": [{"for": ["-2 GPa", "4 GPa", "8 GPa"], "about": "The ideal strength is the first peak of the true stress against the engineering strain, along a path that keeps the cell's periodicity and the symmetry that the load leaves. It is an upper bound for a crystal with no defects, and real ones usually fail far below it. Each functional followed its own path in VASP 6.6.1 (a patched build). Values of this sort haven't been checked against measurements."}, {"for": ["0 GPa"], "about": "The ideal strength is the first peak of the true stress against the engineering strain, along a path that keeps the cell's periodicity and the symmetry that the load leaves. It is an upper bound for a crystal with no defects, and real ones usually fail far below it. Each functional followed its own path in VASP 6.6.1 (a patched build). On the cases calculated so far, the main method missed its check against published measurements, most of them taken from abstracts or at second hand: the limit in tension should be at least the strength of the best whiskers, nanowires and sheets, and was 2.4 times that at the median of 31 axes. But it was over 10% below in 5, mostly fcc metals along [1 1 0], whose measurements are themselves doubtful. Over all, the order was right in 84% of the pairs whose measurements differ by over 30%."}], "members": [{"member": "-2 GPa", "note": "In r²SCAN the path becomes unstable at about 12.0% strain and 21.4 GPa, which is 87% of its highest stress, by a soft phonon at q = (0.25, 0.25, -0.25). Beyond that the crystal would leave this path. It may fail there, or turn into a less symmetric form that carries more, which wasn't followed.", "r2SCAN": 24.5, "PBEsol": 22.1, "RPBE": 18.7}, {"member": "0 GPa", "note": "In r²SCAN the path becomes unstable at about 12.7% strain and 22.9 GPa, which is 88% of its highest stress, by a soft phonon at q = (0.25, 0.25, -0.25). Beyond that the crystal would leave this path. It may fail there, or turn into a less symmetric form that carries more, which wasn't followed.", "r2SCAN": 25.9, "PBEsol": 23.4, "RPBE": 20.1}, {"member": "4 GPa", "note": "In r²SCAN the path becomes unstable at about 13.6% strain and 25.5 GPa, which is 89% of its highest stress, by a soft phonon at q = (0.25, 0.25, -0.25). Beyond that the crystal would leave this path. It may fail there, or turn into a less symmetric form that carries more, which wasn't followed.", "r2SCAN": 28.5, "PBEsol": 26.0, "RPBE": 22.7}, {"member": "8 GPa", "note": "In r²SCAN the path becomes unstable at about 14.5% strain and 28.1 GPa, which is 90% of its highest stress, by a soft phonon at q = (0.25, 0.25, -0.25). Beyond that the crystal would leave this path. It may fail there, or turn into a less symmetric form that carries more, which wasn't followed.", "r2SCAN": 31.1, "PBEsol": 28.5, "RPBE": 25.2}], "agreement": {"margin": 0.2, "all methods": {"on_each_member's_sign": {"agree": 4, "disagree": 0}, "on_each_pair's_order": {"agree": 6, "disagree": 0}}, "PBEsol against r2SCAN": {"on_each_member's_sign": {"agree": 4, "disagree": 0}, "on_each_pair's_order": {"agree": 6, "disagree": 0}, "mean_difference": -2.5, "mean_absolute_difference_as_percent_of_the_mean_size": 9.1, "mean_absolute_difference_in_changes_between_members_as_percent_of_their_mean_size": 2.7}, "RPBE against r2SCAN": {"on_each_member's_sign": {"agree": 4, "disagree": 0}, "on_each_pair's_order": {"agree": 6, "disagree": 0}, "mean_difference": -5.83, "mean_absolute_difference_as_percent_of_the_mean_size": 21.2, "mean_absolute_difference_in_changes_between_members_as_percent_of_their_mean_size": 1.3}}}, {"quantity": "the strain at the peak, in per cent", "methods_and_checks": [{"for": ["-2 GPa", "4 GPa", "8 GPa"], "about": "The ideal strength is the first peak of the true stress against the engineering strain, along a path that keeps the cell's periodicity and the symmetry that the load leaves. It is an upper bound for a crystal with no defects, and real ones usually fail far below it. Each functional followed its own path in VASP 6.6.1 (a patched build). Values of this sort haven't been checked against measurements."}, {"for": ["0 GPa"], "about": "The ideal strength is the first peak of the true stress against the engineering strain, along a path that keeps the cell's periodicity and the symmetry that the load leaves. It is an upper bound for a crystal with no defects, and real ones usually fail far below it. Each functional followed its own path in VASP 6.6.1 (a patched build). On the cases calculated so far, the main method missed its check against published measurements, most of them taken from abstracts or at second hand: the limit in tension should be at least the strength of the best whiskers, nanowires and sheets, and was 2.4 times that at the median of 31 axes. But it was over 10% below in 5, mostly fcc metals along [1 1 0], whose measurements are themselves doubtful. Over all, the order was right in 84% of the pairs whose measurements differ by over 30%."}], "members": [{"member": "-2 GPa", "note": "In r²SCAN the path becomes unstable at about 12.0% strain and 21.4 GPa, which is 87% of its highest stress, by a soft phonon at q = (0.25, 0.25, -0.25). Beyond that the crystal would leave this path. It may fail there, or turn into a less symmetric form that carries more, which wasn't followed.", "r2SCAN": 25.0, "PBEsol": 25.0, "RPBE": 25.0}, {"member": "0 GPa", "note": "In r²SCAN the path becomes unstable at about 12.7% strain and 22.9 GPa, which is 88% of its highest stress, by a soft phonon at q = (0.25, 0.25, -0.25). Beyond that the crystal would leave this path. It may fail there, or turn into a less symmetric form that carries more, which wasn't followed.", "r2SCAN": 25.0, "PBEsol": 25.0, "RPBE": 25.0}, {"member": "4 GPa", "note": "In r²SCAN the path becomes unstable at about 13.6% strain and 25.5 GPa, which is 89% of its highest stress, by a soft phonon at q = (0.25, 0.25, -0.25). Beyond that the crystal would leave this path. It may fail there, or turn into a less symmetric form that carries more, which wasn't followed.", "r2SCAN": 25.0, "PBEsol": 25.0, "RPBE": 25.0}, {"member": "8 GPa", "note": "In r²SCAN the path becomes unstable at about 14.5% strain and 28.1 GPa, which is 90% of its highest stress, by a soft phonon at q = (0.25, 0.25, -0.25). Beyond that the crystal would leave this path. It may fail there, or turn into a less symmetric form that carries more, which wasn't followed.", "r2SCAN": 25.0, "PBEsol": 25.0, "RPBE": 25.0}], "agreement": {"margin": 2.0, "all methods": {"on_each_member's_sign": {"agree": 4, "disagree": 0}, "on_each_pair's_order": {"agree": 0, "disagree": 0, "too_close_to_tell": 6}}, "PBEsol against r2SCAN": {"on_each_member's_sign": {"agree": 4, "disagree": 0}, "on_each_pair's_order": {"agree": 0, "disagree": 0, "too_close_to_tell": 6}, "mean_difference": 0.0, "mean_absolute_difference_as_percent_of_the_mean_size": 0.0, "mean_absolute_difference_in_changes_between_members_as_percent_of_their_mean_size": null}, "RPBE against r2SCAN": {"on_each_member's_sign": {"agree": 4, "disagree": 0}, "on_each_pair's_order": {"agree": 0, "disagree": 0, "too_close_to_tell": 6}, "mean_difference": 0.0, "mean_absolute_difference_as_percent_of_the_mean_size": 0.0, "mean_absolute_difference_in_changes_between_members_as_percent_of_their_mean_size": null}}}]}